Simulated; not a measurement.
{"subject": "Diffusion of Cl along the Σ13 (431)[-111] symmetric tilt boundary of Cu (fcc)", "series": ["Solutes and the host's own atoms diffusing along the Σ13 (431)[-111] symmetric tilt boundary of Cu (fcc), in which the moving element changes", "Diffusion of Cl along grain boundaries of Cu (fcc), in which the boundary changes", "Diffusion of Cl along the Σ13 (431)[-111] symmetric tilt boundary of metals, in which the host changes"], "method": "Plane-wave PAW r²SCAN, at a cutoff of 450 eV, with no spin–orbit coupling, zero-point energy, tunnelling or entropy. The periodic cell has 204 sites and one defect, 9.8 Å from its images. Its size is fixed, as are the atoms at its second boundary, 12.2 Å away. The perfect crystal's cell has 108 sites, and meshes that are about as dense. A learned potential proposed the defect's forms and the hops between them, some of several atoms at once, within about 4.5 Å of the boundary. An optimiser of ours then relaxed on r²SCAN's forces the forms that might be lowest, and the forms and saddles of the lowest routes, aiming at 0.03 eV/Å, on 4 k-points and with a Gaussian smearing of 0.25 eV. Those runs had no spin. It passed by those of the host's hops that the potential, corrected by the case's DFT results, put about 0.3 eV or more under their route's top. Hops in which atoms pass from site to site in a ring round the cell were left out. Each relaxed hop was traced from end to end, in steps that move no atom by more than about 1 Å, so a short one may have no points but its ends and its top. No frequencies were calculated. Each energy is a single point on 25 k-points, with a search for lower electronic states, extrapolated from a smearing of 0.15 eV. There the program solves a few k-points and interpolates to the rest, and the search's trials take a coarser mesh. The other methods are such single points on r²SCAN's deciding structures, on 25 k-points, scaled to their own volume of Cu: PBEsol (390 eV, lengths × 0.9964) and RPBE (390 eV, lengths × 1.0269). Lengths, charges and moments are r²SCAN's. A route is a chain of hops that carries Cl on without end, at least partly along the named direction, and its migration barrier is its highest point over that defect's lowest form. A guest and its vacancy or extra atom travel together, within about half the cell's width, so routes on which they part are left out. Each activation energy counts from the lowest state in its own cell, so where the boundary binds the mover it can have a higher one than the crystal and still carry more. An activation energy adds the cost of forming that defect from the lowest state of Cl in the same cell, with the host's atoms taken from or given to the perfect crystal.", "known_errors": "In random cases without a gap, a second search, twice as hard and on another potential, changed the easiest direction's value by 0.03 eV on average (2% of the mean value), and by over 0.1 eV in 4 of 32, and the other direction's by 0.02 eV on average (1% of the mean value), and by over 0.1 eV in 3 of 32. In tests, mostly of metals' grain boundaries, a new search in a cell of about twice the area changed the easiest direction's value by 0.15 eV on average (8% of the mean value), and by over 0.1 eV in 7 of 12, and the other direction's by 0.13 eV on average (6% of the mean value), and by over 0.1 eV in 3 of 11. One ordered boundary or interface at 0 K isn't a real one, which is more disordered and has many routes.", "lab_check": "This sort missed its lab check, of activation energies in metals. Differences between guests in one metal were off by 0.41 eV, or 148% of their measured size. Differences between metals' self-diffusion were off by 0.50 eV, or 54% of their measured size. Most guests' measurements are of the triple product, which includes segregation, and were compared with the route's top over the guest in the perfect crystal. The median of three of our higher-energy boundaries stood for a polycrystal. Each was taken in its easiest direction, though a real polycrystal needs the harder ones too.", "clean_boundary": {"method": "r²SCAN", "crystal": "fcc", "sigma": 13, "disorientation_deg": 27.8, "energy_J_m2": 0.94, "excess_volume_A": 0.28, "work_of_separation_J_m2": 2.81, "roomiest_hole_radius_A": 1.92, "roomiest_hole_radius_in_the_bulk_A": 1.79, "repeat_in_coincidence_cells": 1, "found_by": "A search of 692 trials on interatomic potentials, ranked by the learned PET-MAD, varied the grains' slide, the boundary's number of atoms and its repeat, at the crystal's composition. r²SCAN relaxed the lowest candidates, and this is the lowest of those that ended soundly, or the simplest that ties with it. Another form lies within 3% of its energy."}, "in_the_perfect_crystal": [{"defect": "Cl on a site", "searched": {"PET-MAD": {"starts": 5, "forms": 1}, "r²SCAN": {"forms": 1}}, "forms": [{"form": "A", "Cl": {"neighbours_A": {"Cu": [2.6, 2.6, 2.6, 2.61, 2.61, 2.61, 2.61, 2.62, 2.62, 2.62, 2.62, 2.62]}, "next_atom_beyond_those_A": 3.58, "Voronoi_volume_A3": 12.6, "from_the_nearest_Cu_site_A": 0.01, "Bader_charge_e": -0.61}, "over_the_lowest_form_eV": {"r²SCAN": 0.0}}], "lowest_form_over_the_lowest_state_of_Cl_here_eV": {"r²SCAN": 0.0, "PBEsol": 0.0, "RPBE": 0.0}}, {"defect": "Cl in place of Cu, with one Cu vacancy", "searched": {"PET-MAD": {"starts": 20, "forms": 5, "paths": 17}, "r²SCAN": {"forms": 2, "paths": 1, "further_tops_looked_at": 3}}, "forms": [{"form": "A", "Cl": {"neighbours_A": {"Cu": [2.33, 2.33, 2.33, 2.33]}, "next_atom_beyond_those_A": 2.82, "Voronoi_volume_A3": 15.1, "from_the_nearest_Cu_site_A": 1.17, "Bader_charge_e": -0.59}, "emptiest_Cu_site_before_it_was_emptied": {"neighbours_A": {"Cu": [2.53, 2.53, 2.53, 2.53, 2.53, 2.53, 2.53, 2.53, 2.53, 2.53, 2.53, 2.53]}, "next_atom_beyond_those_A": 3.58, "Voronoi_volume_A3": 11.4}, "nearest_atom_to_that_site_now_A": 1.36, "Cl_to_that_A": 1.36, "over_the_lowest_form_eV": {"r²SCAN": 0.0}}, {"form": "B", "Cl": {"neighbours_A": {"Cu": [2.58, 2.58, 2.59, 2.59, 2.6, 2.6, 2.61, 2.62, 2.63, 2.63, 2.67, 2.68]}, "next_atom_beyond_those_A": 3.56, "Voronoi_volume_A3": 12.6, "from_the_nearest_Cu_site_A": 0.04, "Bader_charge_e": -0.61}, "emptiest_Cu_site_before_it_was_emptied": {"neighbours_A": {"Cu": [2.53, 2.53, 2.53, 2.53, 2.53, 2.53, 2.53, 2.53, 2.53, 2.53, 2.53, 2.53]}, "next_atom_beyond_those_A": 3.58, "Voronoi_volume_A3": 11.4}, "nearest_atom_to_that_site_now_A": 2.43, "Cl_to_that_A": 4.42, "over_the_lowest_form_eV": {"r²SCAN": 0.86}}], "lowest_form_over_the_lowest_state_of_Cl_here_eV": {"r²SCAN": 0.28, "PBEsol": 0.47, "RPBE": 0.24}, "main_hops": [{"hop": 1, "between_forms": ["A", "B"], "atoms_that_move_A": [["Cu", 2.44], ["Cl", 1.21]], "Cl_at_the_top": {"neighbours_A": {"Cu": [2.37, 2.4, 2.42, 2.52, 2.59, 2.71, 2.75, 2.82, 2.86, 2.86, 2.94]}, "next_atom_beyond_those_A": 3.04, "Voronoi_volume_A3": 13.3, "Bader_charge_e": -0.6}, "top_over_its_two_ends_eV": {"r²SCAN": [1.16, 0.3]}, "top_over_the_lowest_form_eV": {"r²SCAN": 1.16}}], "lowest_route_in_any_direction": {"hops_in_a_repeat": 7, "repeat_A": 2.53, "highest_hop": 1, "migration_barrier_eV": {"r²SCAN": 1.16, "PBEsol": 1.12, "RPBE": 1.01}}}, {"defect": "Cl as an interstitial, or on a site beside an interstitial Cu atom", "not_calculated": "The learned potential put this defect's forms, and any routes that it found, over 1 eV above another's."}], "at_the_boundary": [{"defect": "Cl on a site", "searched": {"PET-MAD": {"starts": 30, "forms": 14}, "r²SCAN": {"forms": 2}}, "forms": [{"form": "A", "Cl": {"height_A": 0.0, "neighbours_A": {"Cu": [2.3, 2.3, 2.31, 2.32, 2.45]}, "next_atom_beyond_those_A": 2.86, "Voronoi_volume_A3": 13.5, "from_the_nearest_Cu_site_A": 0.68, "Bader_charge_e": -0.61}, "over_the_lowest_form_eV": {"r²SCAN": 0.0}}], "lowest_form_over_the_lowest_state_of_Cl_here_eV": {"r²SCAN": 0.01, "PBEsol": 0.0, "RPBE": 0.05}}, {"defect": "Cl in place of Cu, with one Cu vacancy", "searched": {"PET-MAD": {"starts": 292, "forms": 183, "paths": 360}, "r²SCAN": {"forms": 15, "paths": 11, "further_tops_looked_at": 15}}, "forms": [{"form": "A", "Cl": {"height_A": 0.01, "neighbours_A": {"Cu": [2.34, 2.35, 2.35]}, "next_atom_beyond_those_A": 2.88, "Voronoi_volume_A3": 16.2, "from_the_nearest_Cu_site_A": 0.95, "Bader_charge_e": -0.59}, "emptiest_Cu_site_before_it_was_emptied": {"height_A": 0.0, "neighbours_A": {"Cu": [2.29, 2.29, 2.42, 2.42, 2.43, 2.47, 2.49, 2.5, 2.5]}, "next_atom_beyond_those_A": 3.2, "Voronoi_volume_A3": 11.4}, "nearest_atom_to_that_site_now_A": 1.51, "Cl_to_that_A": 1.51, "over_the_lowest_form_eV": {"r²SCAN": 0.0}}, {"form": "B", "Cl": {"height_A": 1.14, "neighbours_A": {"Cu": [2.35, 2.58, 2.61, 2.72, 2.73, 2.73, 2.82, 2.83, 3.0]}, "next_atom_beyond_those_A": 3.13, "Voronoi_volume_A3": 15.6, "from_the_nearest_Cu_site_A": 1.1, "Bader_charge_e": -0.6}, "emptiest_Cu_site_before_it_was_emptied": {"height_A": 0.0, "neighbours_A": {"Cu": [2.29, 2.29, 2.42, 2.42, 2.43, 2.47, 2.49, 2.5, 2.5]}, "next_atom_beyond_those_A": 3.2, "Voronoi_volume_A3": 11.4}, "nearest_atom_to_that_site_now_A": 1.3, "Cl_to_that_A": 1.3, "over_the_lowest_form_eV": {"r²SCAN": 0.05}}, {"form": "C", "Cl": {"height_A": 0.97, "neighbours_A": {"Cu": [2.28, 2.33, 2.36, 2.4, 2.48, 2.66]}, "next_atom_beyond_those_A": 2.95, "Voronoi_volume_A3": 14.1, "from_the_nearest_Cu_site_A": 0.99, "Bader_charge_e": -0.61}, "emptiest_Cu_site_before_it_was_emptied": {"height_A": 0.0, "neighbours_A": {"Cu": [2.29, 2.29, 2.42, 2.42, 2.43, 2.47, 2.49, 2.5, 2.5]}, "next_atom_beyond_those_A": 3.2, "Voronoi_volume_A3": 11.4}, "nearest_atom_to_that_site_now_A": 1.88, "Cl_to_that_A": 5.36, "host_atoms_well_off_their_sites": 1, "over_the_lowest_form_eV": {"r²SCAN": 0.46}}, {"form": "D", "Cl": {"height_A": 0.21, "neighbours_A": {"Cu": [2.32, 2.4, 2.41, 2.5, 2.74]}, "next_atom_beyond_those_A": 2.96, "Voronoi_volume_A3": 16.0, "from_the_nearest_Cu_site_A": 1.13, "Bader_charge_e": -0.59}, "emptiest_Cu_site_before_it_was_emptied": {"height_A": 1.17, "neighbours_A": {"Cu": [2.33, 2.43, 2.43, 2.45, 2.46, 2.5, 2.54, 2.56, 2.57, 2.61, 2.64]}, "next_atom_beyond_those_A": 3.42, "Voronoi_volume_A3": 11.5}, "nearest_atom_to_that_site_now_A": 1.51, "Cl_to_that_A": 1.51, "host_atoms_well_off_their_sites": 1, "over_the_lowest_form_eV": {"r²SCAN": 0.55}}, {"form": "E", "Cl": {"height_A": 0.36, "neighbours_A": {"Cu": [2.38, 2.39, 2.46, 2.46]}, "next_atom_beyond_those_A": 2.75, "Voronoi_volume_A3": 15.1, "from_the_nearest_Cu_site_A": 0.53, "Bader_charge_e": -0.6}, "emptiest_Cu_site_before_it_was_emptied": {"height_A": 1.17, "neighbours_A": {"Cu": [2.33, 2.43, 2.43, 2.45, 2.46, 2.5, 2.54, 2.56, 2.57, 2.61, 2.64]}, "next_atom_beyond_those_A": 3.42, "Voronoi_volume_A3": 11.5}, "nearest_atom_to_that_site_now_A": 2.11, "Cl_to_that_A": 2.11, "over_the_lowest_form_eV": {"r²SCAN": 0.81}}], "lowest_form_over_the_lowest_state_of_Cl_here_eV": {"r²SCAN": 0.0, "PBEsol": 0.1, "RPBE": 0.0}, "main_hops": [{"hop": 1, "between_forms": ["C", "E"], "atoms_that_move_A": [["Cl", 2.77], ["Cu", 2.23]], "Cl_at_the_top": {"height_A": 0.7, "neighbours_A": {"Cu": [2.26, 2.32, 2.35, 2.39, 2.53]}, "next_atom_beyond_those_A": 2.8, "Voronoi_volume_A3": 14.2, "Bader_charge_e": -0.62}, "top_over_its_two_ends_eV": {"r²SCAN": [0.66, 0.31]}, "top_over_the_lowest_form_eV": {"r²SCAN": 1.12}}, {"hop": 2, "between_forms": ["C", "D"], "atoms_that_move_A": [["Cu", 2.6], ["Cu", 2.33], ["Cl", 0.88]], "Cl_at_the_top": {"height_A": 0.71, "neighbours_A": {"Cu": [2.29, 2.3, 2.33, 2.48, 2.48]}, "next_atom_beyond_those_A": 2.88, "Voronoi_volume_A3": 14.5, "Bader_charge_e": -0.61}, "top_over_its_two_ends_eV": {"r²SCAN": [0.78, 0.69]}, "top_over_the_lowest_form_eV": {"r²SCAN": 1.24}}], "lowest_route_along_[-111]": {"hops_in_a_repeat": 13, "repeat_A": {"[-111]": 2.06, "[2-57]": 5.26}, "highest_hop": 2, "migration_barrier_eV": {"r²SCAN": 1.24, "PBEsol": 1.27, "RPBE": 1.11}}, "lowest_route_along_[2-57]": {"hops_in_a_repeat": 13, "repeat_A": {"[-111]": 2.06, "[2-57]": 5.26}, "highest_hop": 2, "migration_barrier_eV": {"r²SCAN": 1.24, "PBEsol": 1.27, "RPBE": 1.11}}}, {"defect": "Cl as an interstitial, or on a site beside an interstitial Cu atom", "searched": {"PET-MAD": {"starts": 212, "forms": 49, "paths": 265}, "r²SCAN": {"forms": 15, "paths": 14, "further_tops_looked_at": 11}}, "forms": [{"form": "A", "Cl": {"height_A": 0.0, "neighbours_A": {"Cu": [2.3, 2.31, 2.31, 2.32, 2.47]}, "next_atom_beyond_those_A": 2.87, "Voronoi_volume_A3": 13.6, "from_the_nearest_Cu_site_A": 0.7, "Bader_charge_e": -0.62}, "Cu_atom_farthest_off_a_site": {"height_A": 1.11, "neighbours_A": {"Cu": [2.22, 2.32, 2.39, 2.43, 2.43, 2.44, 2.49, 2.51, 2.61, 2.7]}, "next_atom_beyond_those_A": 3.28, "Voronoi_volume_A3": 11.3, "from_the_nearest_Cu_site_A": 1.16}, "Cl_to_that_A": 4.93, "host_atoms_well_off_their_sites": 2, "over_the_lowest_form_eV": {"r²SCAN": 0.0}}, {"form": "B", "Cl": {"height_A": 0.0, "neighbours_A": {"Cu": [2.3, 2.35, 2.35, 2.38, 2.38]}, "next_atom_beyond_those_A": 2.83, "Voronoi_volume_A3": 12.6, "from_the_nearest_Cu_site_A": 0.65, "Bader_charge_e": -0.63}, "Cu_atom_farthest_off_a_site": {"height_A": 1.12, "neighbours_A": {"Cu": [2.24, 2.31, 2.39, 2.39, 2.42, 2.44, 2.52, 2.58]}, "next_atom_beyond_those_A": 2.86, "Voronoi_volume_A3": 11.8, "from_the_nearest_Cu_site_A": 1.14}, "Cl_to_that_A": 2.91, "host_atoms_well_off_their_sites": 2, "over_the_lowest_form_eV": {"r²SCAN": 0.74}}, {"form": "C", "Cl": {"height_A": 0.88, "neighbours_A": {"Cu": [2.32, 2.36, 2.36, 2.53, 2.77, 2.79, 2.79]}, "next_atom_beyond_those_A": 3.0, "Voronoi_volume_A3": 15.0, "from_the_nearest_Cu_site_A": 0.95, "Bader_charge_e": -0.6}, "Cu_atom_farthest_off_a_site": {"height_A": 1.13, "neighbours_A": {"Cu": [2.25, 2.32, 2.39, 2.41, 2.42, 2.5, 2.57, 2.63, 2.7], "Cl": [2.77]}, "next_atom_beyond_those_A": 3.24, "Voronoi_volume_A3": 11.9, "from_the_nearest_Cu_site_A": 1.18}, "Cl_to_that_A": 2.77, "host_atoms_well_off_their_sites": 4, "over_the_lowest_form_eV": {"r²SCAN": 0.82}}], "lowest_form_over_the_lowest_state_of_Cl_here_eV": {"r²SCAN": 0.12, "PBEsol": 0.14, "RPBE": 0.17}, "main_hops": [{"hop": 1, "between_forms": ["one that isn't listed", "one that isn't listed"], "atoms_that_move_A": [["Cu", 2.37], ["Cl", 1.71], ["Cu", 1.69], ["Cu", 0.88]], "Cl_at_the_top": {"height_A": 2.03, "neighbours_A": {"Cu": [2.35, 2.36, 2.36, 2.39, 2.52, 2.66, 2.81, 2.94]}, "next_atom_beyond_those_A": 2.96, "Voronoi_volume_A3": 13.8, "Bader_charge_e": -0.61}, "top_over_the_lowest_form_eV": {"r²SCAN": 1.15}}, {"hop": 2, "between_forms": ["one that isn't listed", "one that isn't listed"], "atoms_that_move_A": [["Cu", 2.32], ["Cl", 1.23], ["Cu", 1.18]], "Cl_at_the_top": {"height_A": 0.98, "neighbours_A": {"Cu": [2.31, 2.34, 2.37, 2.49, 2.63, 2.86, 2.88]}, "next_atom_beyond_those_A": 3.02, "Voronoi_volume_A3": 14.3, "Bader_charge_e": -0.6}, "top_over_the_lowest_form_eV": {"r²SCAN": 1.17}}, {"hop": 3, "between_forms": ["one that isn't listed", "one that isn't listed"], "atoms_that_move_A": [["Cl", 3.03], ["Cu", 2.57], ["Cu", 2.32], ["Cu", 1.01], ["Cu", 0.97]], "Cl_at_the_top": {"height_A": 1.1, "neighbours_A": {"Cu": [2.3, 2.31, 2.33]}, "next_atom_beyond_those_A": 2.66, "Voronoi_volume_A3": 15.4, "Bader_charge_e": -0.59}, "top_over_the_lowest_form_eV": {"r²SCAN": 1.19}}, {"hop": 4, "between_forms": ["C", "B"], "atoms_that_move_A": [["Cu", 2.39], ["Cl", 1.81], ["Cu", 1.15]], "Cl_at_the_top": {"height_A": 0.3, "neighbours_A": {"Cu": [2.24, 2.3, 2.34, 2.42, 2.44, 2.62, 2.72]}, "next_atom_beyond_those_A": 3.0, "Voronoi_volume_A3": 13.5, "Bader_charge_e": -0.63}, "top_over_its_two_ends_eV": {"r²SCAN": [0.43, 0.51]}, "top_over_the_lowest_form_eV": {"r²SCAN": 1.25}}], "lowest_route_along_[-111]": {"hops_in_a_repeat": 9, "repeat_A": {"[-111]": 4.13, "[2-57]": 5.26}, "highest_hop": 4, "migration_barrier_eV": {"r²SCAN": 1.25, "PBEsol": 1.3, "RPBE": 1.1}}, "lowest_route_along_[2-57]": {"hops_in_a_repeat": 9, "repeat_A": {"[-111]": 4.13, "[2-57]": 5.26}, "highest_hop": 4, "migration_barrier_eV": {"r²SCAN": 1.25, "PBEsol": 1.3, "RPBE": 1.1}}}], "result": {"in the perfect crystal": {"carried_in_r²SCAN_by": "Cl in place of Cu, with one Cu vacancy", "activation_energy_eV": {"r²SCAN": 1.44, "PBEsol": 1.6, "RPBE": 1.24}}, "along [-111]": {"carried_in_r²SCAN_by": "Cl in place of Cu, with one Cu vacancy", "activation_energy_eV": {"r²SCAN": 1.24, "PBEsol": 1.37, "RPBE": 1.11}}, "along [2-57]": {"carried_in_r²SCAN_by": "Cl in place of Cu, with one Cu vacancy", "activation_energy_eV": {"r²SCAN": 1.24, "PBEsol": 1.37, "RPBE": 1.11}}, "segregation_energy_eV_negative_if_bound": {"r²SCAN": -1.25, "PBEsol": -1.12, "RPBE": -1.1}, "easiest_top_over_the_lowest_state_in_the_perfect_crystal_eV": {"r²SCAN": -0.02, "PBEsol": 0.24, "RPBE": 0.01}, "easiest_direction_less_the_perfect_crystal_eV": {"r²SCAN": -0.2, "PBEsol": -0.23, "RPBE": -0.14}, "agreement": "The methods agree on the sign. In r²SCAN, PBEsol and RPBE the activation energy is lower along the boundary. They span 0.09 eV, or 39% of the largest.", "with_the_segregation_energy_counted": {"about": "That difference plus the segregation energy is the change in the activation energy of the flux of Cl, while it's dilute and in equilibrium with the perfect crystal. A strongly bound one soon fills its sites, and then gains less.", "easiest_direction_less_the_perfect_crystal_eV": {"r²SCAN": -1.46, "PBEsol": -1.35, "RPBE": -1.23}, "agreement": "The methods agree on the sign. In r²SCAN, PBEsol and RPBE that flux has a lower activation energy along the boundary. They span 0.23 eV, or 16% of the largest."}, "log10_rates": {"about": "The common logarithm of (kT/h) exp(−E/kT), per second, with that activation energy as E. The prefactor is assumed, and entropies and correlation are left out, so it may be off by a few powers of ten.", "at_100_C": {"easiest direction": {"r²SCAN": -3.9, "PBEsol": -5.6, "RPBE": -2.1, "spread": 3.5}, "perfect crystal": {"r²SCAN": -6.6, "PBEsol": -8.7, "RPBE": -3.9, "spread": 4.8}}, "at_400_C": {"easiest direction": {"r²SCAN": 3.9, "PBEsol": 2.9, "RPBE": 4.8, "spread": 1.9}, "perfect crystal": {"r²SCAN": 2.4, "PBEsol": 1.2, "RPBE": 3.9, "spread": 2.7}}}}, "structures": {"of": "Cl in place of Cu, with one Cu vacancy, at the boundary, relaxed in r²SCAN", "cell_A": [[8.2576, 5.2632, 0.0], [-2.0644, 10.5264, 0.0], [0.0, 0.0, 24.3957]], "boundary_at_z_A": 12.2, "symbols": "Cu Cu Cu Cu Cu Cu Cu Cu Cu Cu Cu Cu Cu Cu Cu Cu Cu Cu Cu Cu Cu Cu Cu Cu Cu Cu Cu Cu Cu Cu Cu Cu Cu Cu Cu Cu Cu Cu Cu Cu Cu Cu Cu Cu Cu Cu Cu Cu Cu Cu Cu Cu Cu Cu Cu Cu Cu Cu Cu Cu Cu Cu Cu Cu Cu Cu Cu Cu Cu Cu Cu Cu Cu Cu Cu Cu Cu Cu Cu Cu Cu Cu Cu Cu Cu Cu Cu Cu Cu Cu Cu Cu Cu Cu Cu Cu Cu Cu Cu Cu Cu Cu Cu Cu Cu Cu Cu Cu Cu Cu Cu Cu Cu Cu Cu Cu Cu Cu Cu Cu Cu Cu Cu Cu Cu Cu Cu Cu Cu Cu Cu Cu Cu Cu Cu Cu Cu Cu Cu Cu Cu Cu Cu Cu Cu Cu Cu Cu Cu Cu Cu Cu Cu Cu Cu Cu Cu Cu Cu Cu Cu Cu Cu Cu Cu Cu Cu Cu Cu Cu Cu Cu Cu Cu Cu Cu Cu Cu Cu Cu Cu Cu Cu Cu Cu Cu Cu Cu Cu Cu Cu Cu Cu Cu Cu Cu Cu Cu Cu Cu Cu Cu Cl", "lowest_form_A": [[6.18, 1.46, 0.0], [4.1, 2.84, 0.0], [1.8, 4.2, 0.0], [1.98, 0.0, 0.0], [4.14, 0.5, 1.17], [2.09, 2.03, 1.32], [6.15, 3.35, 1.59], [6.15, 3.35, 22.8], [2.09, 2.03, 23.08], [4.14, 0.5, 23.23], [8.25, 6.72, 0.0], [6.16, 8.1, 0.0], [3.86, 9.46, 0.0], [4.05, 5.27, 0.0], [6.21, 5.77, 1.17], [4.15, 7.3, 1.32], [8.21, 8.61, 1.59], [8.21, 8.61, 22.8], [4.15, 7.3, 23.08], [6.21, 5.77, 23.23], [10.31, 11.99, 0.0], [8.23, 13.37, 0.0], [5.92, 14.73, 0.0], [6.11, 10.53, 0.0], [8.27, 11.03, 1.17], [6.22, 12.56, 1.32], [10.28, 13.88, 1.59], [10.28, 13.88, 22.8], [6.22, 12.56, 23.08], [8.27, 11.03, 23.23], [4.13, 4.7, 2.21], [6.24, 0.9, 2.39], [4.14, 2.33, 2.76], [2.03, 3.76, 3.07], [6.21, 5.15, 3.51], [2.08, 1.34, 3.81], [6.19, 2.73, 4.13], [4.11, 4.13, 4.56], [6.21, 0.31, 4.86], [4.14, 1.72, 5.23], [2.05, 3.14, 5.56], [6.19, 4.54, 5.93], [2.07, 0.72, 6.27], [6.2, 2.12, 6.62], [4.11, 3.54, 6.97], [2.05, 4.97, 7.34], [4.14, 1.11, 7.69], [2.05, 2.54, 8.03], [6.16, 3.92, 8.38], [2.05, 0.11, 8.69], [6.21, 1.5, 9.11], [4.09, 2.94, 9.4], [2.01, 4.36, 9.81], [4.1, 0.47, 10.1], [2.01, 1.91, 10.5], [6.18, 3.3, 10.82], [4.09, 4.8, 11.03], [6.24, 5.28, 12.2], [2.09, 3.76, 12.2], [6.7, 1.1, 12.2], [4.09, 4.8, 13.37], [6.18, 3.3, 13.58], [2.02, 1.9, 13.9], [4.11, 0.47, 14.29], [2.01, 4.36, 14.58], [4.1, 2.93, 15.0], [6.21, 1.5, 15.28], [2.06, 0.11, 15.7], [6.17, 3.92, 16.02], [2.05, 2.54, 16.36], [4.14, 1.11, 16.7], [2.05, 4.97, 17.06], [4.11, 3.54, 17.43], [6.2, 2.12, 17.77], [2.07, 0.72, 18.13], [6.19, 4.54, 18.47], [2.05, 3.14, 18.84], [4.14, 1.72, 19.16], [6.21, 0.31, 19.54], [4.12, 4.13, 19.84], [6.19, 2.73, 20.26], [2.08, 1.34, 20.59], [6.21, 5.15, 20.88], [2.03, 3.76, 21.33], [4.14, 2.33, 21.64], [6.24, 0.9, 22.01], [4.13, 4.7, 22.19], [6.2, 9.97, 2.21], [8.31, 6.16, 2.39], [6.2, 7.6, 2.75], [4.09, 9.02, 3.07], [8.28, 10.42, 3.51], [4.15, 6.6, 3.8], [8.26, 8.0, 4.13], [6.18, 9.4, 4.56], [8.27, 5.57, 4.86], [6.2, 6.99, 5.2], [4.12, 8.4, 5.57], [8.25, 9.81, 5.93], [4.13, 5.98, 6.25], [8.26, 7.39, 6.61], [6.18, 8.8, 6.98], [4.12, 10.21, 7.32], [6.2, 6.38, 7.62], [4.13, 7.78, 8.05], [8.23, 9.2, 8.39], [4.1, 5.38, 8.68], [8.26, 6.77, 9.08], [6.18, 8.19, 9.44], [4.1, 9.62, 9.79], [6.17, 5.83, 9.98], [4.17, 7.22, 10.62], [8.22, 8.49, 10.88], [6.2, 10.03, 11.02], [8.37, 10.51, 12.2], [4.12, 9.13, 12.2], [6.22, 7.71, 12.2], [8.54, 6.32, 12.2], [6.2, 10.03, 13.37], [8.22, 8.49, 13.52], [4.17, 7.22, 13.77], [6.17, 5.83, 14.41], [4.11, 9.62, 14.61], [6.18, 8.19, 14.96], [8.26, 6.77, 15.32], [4.1, 5.38, 15.72], [8.24, 9.2, 16.01], [4.13, 7.79, 16.34], [6.2, 6.38, 16.78], [4.12, 10.21, 17.07], [6.18, 8.8, 17.42], [8.26, 7.39, 17.79], [4.13, 5.98, 18.14], [8.26, 9.81, 18.46], [4.12, 8.4, 18.83], [6.2, 6.98, 19.19], [8.27, 5.57, 19.54], [6.18, 9.4, 19.83], [8.26, 8.0, 20.27], [4.15, 6.6, 20.6], [8.28, 10.42, 20.88], [4.09, 9.02, 21.33], [6.2, 7.6, 21.65], [8.31, 6.16, 22.01], [6.2, 9.97, 22.18], [8.26, 15.23, 2.22], [10.37, 11.43, 2.39], [8.27, 12.87, 2.75], [6.16, 14.28, 3.07], [10.34, 15.68, 3.52], [6.21, 11.87, 3.8], [10.32, 13.26, 4.14], [8.25, 14.67, 4.57], [10.33, 10.84, 4.86], [8.27, 12.26, 5.22], [6.18, 13.66, 5.56], [10.32, 15.08, 5.94], [6.2, 11.25, 6.26], [10.33, 12.66, 6.64], [8.26, 14.07, 6.98], [6.18, 15.48, 7.32], [8.27, 11.66, 7.63], [6.2, 13.06, 8.04], [10.32, 14.46, 8.42], [6.18, 10.64, 8.67], [10.36, 12.05, 9.15], [8.26, 13.46, 9.44], [6.13, 14.9, 9.78], [8.26, 11.09, 9.98], [6.25, 12.47, 10.54], [10.29, 13.82, 10.93], [8.19, 15.26, 11.04], [6.16, 14.31, 12.2], [8.29, 12.95, 12.2], [10.59, 11.6, 12.2], [8.19, 15.26, 13.36], [10.3, 13.82, 13.47], [6.25, 12.46, 13.86], [8.26, 11.09, 14.41], [6.14, 14.91, 14.62], [8.27, 13.46, 14.96], [10.36, 12.04, 15.24], [6.18, 10.64, 15.72], [10.32, 14.46, 15.98], [6.2, 13.06, 16.35], [8.27, 11.66, 16.76], [6.18, 15.48, 17.08], [8.26, 14.07, 17.41], [10.33, 12.66, 17.75], [6.2, 11.25, 18.14], [10.32, 15.08, 18.45], [6.18, 13.66, 18.83], [8.27, 12.26, 19.18], [10.33, 10.84, 19.53], [8.25, 14.67, 19.83], [10.32, 13.26, 20.26], [6.21, 11.86, 20.59], [10.34, 15.68, 20.88], [6.16, 14.28, 21.33], [8.27, 12.87, 21.64], [10.37, 11.43, 22.0], [8.26, 15.23, 22.18], [4.38, 1.5, 12.19]], "top_of_the_easiest_route_A": [[6.18, 1.46, 0.0], [4.1, 2.84, 0.0], [1.8, 4.2, 0.0], [1.98, 0.0, 0.0], [4.14, 0.5, 1.17], [2.09, 2.03, 1.32], [6.15, 3.35, 1.59], [6.15, 3.35, 22.8], [2.09, 2.03, 23.08], [4.14, 0.5, 23.23], [8.25, 6.72, 0.0], [6.16, 8.1, 0.0], [3.86, 9.46, 0.0], [4.05, 5.27, 0.0], [6.21, 5.77, 1.17], [4.15, 7.3, 1.32], [8.21, 8.61, 1.59], [8.21, 8.61, 22.8], [4.15, 7.3, 23.08], [6.21, 5.77, 23.23], [10.31, 11.99, 0.0], [8.23, 13.37, 0.0], [5.92, 14.73, 0.0], [6.11, 10.53, 0.0], [8.27, 11.03, 1.17], [6.22, 12.56, 1.32], [10.28, 13.88, 1.59], [10.28, 13.88, 22.8], [6.22, 12.56, 23.08], [8.27, 11.03, 23.23], [4.12, 4.69, 2.21], [6.24, 0.9, 2.39], [4.14, 2.33, 2.77], [2.02, 3.75, 3.06], [6.2, 5.14, 3.51], [2.08, 1.33, 3.81], [6.18, 2.72, 4.14], [4.11, 4.12, 4.57], [6.2, 0.3, 4.86], [4.13, 1.72, 5.25], [2.04, 3.13, 5.55], [6.17, 4.51, 5.94], [2.05, 0.7, 6.26], [6.19, 2.11, 6.66], [4.11, 3.52, 7.03], [2.04, 4.96, 7.31], [4.13, 1.09, 7.69], [2.05, 2.52, 7.99], [6.14, 3.89, 8.46], [2.02, 0.07, 8.67], [6.21, 1.48, 9.18], [4.1, 2.86, 9.53], [1.96, 4.31, 9.72], [4.14, 0.44, 10.07], [1.96, 1.88, 10.39], [6.15, 3.14, 10.99], [6.34, 5.25, 12.18], [1.81, 3.54, 12.18], [3.53, 1.35, 12.15], [6.17, 1.08, 12.54], [4.26, 3.55, 12.64], [6.34, 3.32, 13.65], [2.07, 1.98, 14.01], [4.19, 0.57, 14.3], [2.09, 4.39, 14.57], [4.18, 2.96, 14.98], [6.26, 1.51, 15.28], [2.09, 0.14, 15.74], [6.21, 3.97, 16.03], [2.09, 2.57, 16.4], [4.17, 1.15, 16.74], [2.08, 5.0, 17.05], [4.15, 3.58, 17.41], [6.22, 2.14, 17.76], [2.09, 0.74, 18.15], [6.21, 4.56, 18.48], [2.08, 3.17, 18.85], [4.16, 1.74, 19.17], [6.22, 0.32, 19.54], [4.13, 4.15, 19.84], [6.2, 2.74, 20.26], [2.1, 1.35, 20.59], [6.22, 5.16, 20.89], [2.04, 3.77, 21.34], [4.14, 2.35, 21.64], [6.25, 0.91, 22.01], [4.14, 4.71, 22.18], [6.19, 9.96, 2.2], [8.3, 6.16, 2.39], [6.2, 7.59, 2.75], [4.09, 9.02, 3.06], [8.26, 10.4, 3.5], [4.14, 6.59, 3.79], [8.24, 7.98, 4.12], [6.17, 9.39, 4.55], [8.25, 5.55, 4.86], [6.18, 6.97, 5.2], [4.1, 8.39, 5.54], [8.24, 9.8, 5.91], [4.11, 5.96, 6.24], [8.24, 7.37, 6.58], [6.16, 8.79, 6.95], [4.09, 10.21, 7.31], [6.16, 6.36, 7.61], [4.08, 7.76, 8.0], [8.21, 9.18, 8.34], [4.1, 5.35, 8.7], [8.23, 6.76, 9.02], [6.15, 8.19, 9.36], [4.04, 9.58, 9.74], [6.2, 5.85, 9.98], [4.2, 7.28, 10.51], [8.1, 8.5, 10.8], [6.05, 10.0, 11.01], [8.13, 10.54, 12.17], [4.05, 9.14, 12.19], [6.17, 7.69, 12.24], [8.57, 6.43, 12.26], [6.08, 10.04, 13.37], [8.15, 8.55, 13.6], [4.16, 7.25, 13.86], [6.21, 5.86, 14.38], [4.08, 9.65, 14.63], [6.17, 8.21, 14.99], [8.28, 6.8, 15.35], [4.14, 5.39, 15.62], [8.27, 9.2, 16.04], [4.13, 7.81, 16.38], [6.21, 6.39, 16.77], [4.14, 10.23, 17.08], [6.2, 8.81, 17.43], [8.28, 7.4, 17.81], [4.14, 5.99, 18.13], [8.28, 9.83, 18.47], [4.13, 8.41, 18.85], [6.21, 7.0, 19.19], [8.28, 5.58, 19.55], [6.2, 9.41, 19.84], [8.27, 8.01, 20.28], [4.16, 6.61, 20.59], [8.29, 10.43, 20.88], [4.1, 9.03, 21.34], [6.21, 7.61, 21.65], [8.31, 6.17, 22.01], [6.2, 9.97, 22.18], [8.26, 15.23, 2.21], [10.37, 11.42, 2.38], [8.26, 12.86, 2.75], [6.15, 14.28, 3.07], [10.33, 15.68, 3.52], [6.2, 11.86, 3.8], [10.31, 13.26, 4.11], [8.23, 14.65, 4.57], [10.32, 10.83, 4.84], [8.25, 12.24, 5.19], [6.16, 13.64, 5.57], [10.3, 15.06, 5.94], [6.18, 11.24, 6.25], [10.3, 12.65, 6.58], [8.22, 14.04, 6.98], [6.15, 15.44, 7.33], [8.24, 11.64, 7.61], [6.17, 13.04, 8.09], [10.26, 14.43, 8.38], [6.14, 10.63, 8.66], [10.29, 12.06, 9.05], [8.21, 13.43, 9.49], [6.11, 14.87, 9.83], [8.2, 11.05, 9.94], [6.22, 12.4, 10.71], [8.25, 15.31, 11.04], [10.27, 13.8, 10.93], [6.24, 14.4, 12.22], [8.26, 13.02, 12.21], [10.19, 11.65, 12.92], [8.27, 15.39, 13.37], [10.29, 13.99, 13.5], [6.29, 12.44, 13.77], [8.27, 11.06, 14.42], [6.22, 14.95, 14.64], [8.27, 13.48, 14.92], [10.36, 12.1, 15.32], [6.21, 10.65, 15.73], [10.32, 14.5, 16.02], [6.22, 13.08, 16.33], [8.28, 11.67, 16.77], [6.21, 15.5, 17.1], [8.26, 14.08, 17.41], [10.34, 12.68, 17.79], [6.21, 11.26, 18.14], [10.33, 15.1, 18.47], [6.2, 13.67, 18.83], [8.28, 12.27, 19.2], [10.35, 10.85, 19.54], [8.26, 14.68, 19.83], [10.33, 13.28, 20.27], [6.22, 11.87, 20.6], [10.35, 15.7, 20.88], [6.17, 14.29, 21.33], [8.27, 12.87, 21.65], [10.38, 11.44, 22.0], [8.27, 15.24, 22.18], [3.37, 5.34, 11.49]]}, "run_times": ["search for forms and paths on the learned potential PET-MAD, 25 runs (107 to 205 atoms): 1 to 2,142 s each on 8 vCPUs (AMD EPYC, AMD EPYC 9755, Intel Xeon).", "search for forms and paths on the learned potential PET-MAD, 3 runs (203 to 205 atoms): 47 to 5,524 s each on 16 vCPUs (AMD EPYC, AMD EPYC 9755).", "force constants on the learned potential PET-MAD, from which DFT's optimiser starts, 24 runs (203 to 205 atoms): 65 to 339 s each on 8 vCPUs (AMD EPYC, AMD EPYC 9755, Intel Xeon).", "r²SCAN relaxations of forms, paths and saddles in the DFT code, 33 runs (203 to 205 atoms): 9 to 130 s each on one H100.", "r²SCAN single point, with a search for lower electronic states, in the DFT code, 19 runs (107 to 205 atoms): 32 to 64 s each on one H100.", "PBEsol stresses of the perfect crystal, for its lattice, in the DFT code (1 atoms): 4 s on 16 vCPUs (AMD EPYC).", "PBEsol single point, with a search for lower electronic states, in the DFT code, 6 runs (203 to 205 atoms): 31 to 35 s each on one H100.", "RPBE stresses of the perfect crystal, for its lattice, in the DFT code (1 atoms): 5 s on 16 vCPUs (AMD EPYC).", "RPBE single point, with a search for lower electronic states, in the DFT code, 6 runs (203 to 205 atoms): 32 to 40 s each on one H100.", "r²SCAN single point, with a search for lower electronic states, in the DFT code (204 atoms): 58 s on one H200.", "PBEsol single point, with a search for lower electronic states, in the DFT code (204 atoms): 1,100 s on 16 vCPUs (Intel Xeon 6975P-C).", "RPBE single point, with a search for lower electronic states, in the DFT code (204 atoms): 519 s on 16 vCPUs (AMD EPYC).", "r²SCAN relaxations of forms, paths and saddles in the DFT code, 5 runs (107 to 108 atoms): 131 to 845 s each on 8 vCPUs (AMD EPYC, Intel Xeon).", "PBEsol single point, with a search for lower electronic states, in the DFT code, 4 runs (107 to 108 atoms): 364 to 733 s each on 8 vCPUs (AMD EPYC, Intel Xeon).", "RPBE single point, with a search for lower electronic states, in the DFT code, 4 runs (107 to 108 atoms): 389 to 1,819 s each on 8 vCPUs (AMD EPYC, AMD EPYC 9755, Intel Xeon).", "r²SCAN single point, with a search for lower electronic states, in the DFT code (108 atoms): 371 s on 16 vCPUs (AMD EPYC)."]}